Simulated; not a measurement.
{"formula": "BaCrCoP2", "space_group": "I-4m2", "property": "plasma frequency and Fermi velocity", "method": {"name": "r²SCAN", "program": "The DFT code and BoltzTraP2 26.3.1", "known_error": "In our tests on 28 metals, its plasma frequencies missed the measured ones by 13% in the median and were mostly too high, most of all in the magnets Fe and FeSn, at 1.7 and 2.6 times the measured."}, "notes": ["BoltzTraP2 interpolated the bands from 210 irreducible k-points. The sums over the Fermi surface are at 300 K, without spin–orbit coupling. The plasma frequency is Drude's, unscreened. All electrons are taken to have one mean free path λ, which isn't calculated. Correlations that make electrons heavier are left out.", "These are the figures of the magnetic order that is given, and can change much with that order.", "The remaining notes are on the crystal's structure and ground state.", "r²SCAN can give a metal moments that are too large, or that the real one lacks, and can choose the wrong order."], "caution": "The crystal's structure or ground state is in some doubt; see the notes after the results.", "values": {"plasma_frequency_eV": 1.99, "rms_fermi_velocity_1e5_m_per_s": 2.64, "resistivity_times_mean_free_path_1e-16_ohm_m2": 35.8, "lowest_plasma_frequency_eV": 1.23, "highest_plasma_frequency_eV": 2.28, "resistivity_times_mean_free_path_along_best_axis_1e-16_ohm_m2": 28.1, "resistivity_times_mean_free_path_along_worst_axis_1e-16_ohm_m2": 79.5, "spin_polarisation_of_current_percent": 77}, "structure": {"cell": {"a": 3.908, "c": 12.622}, "sites": [["Ba", "2a", 0, 0, 0], ["Cr", "2c", 0, 0.5, 0.25], ["Co", "2d", 0, 0.5, 0.75], ["P", "4e", 0, 0, 0.3455]], "relaxed_in": "r²SCAN", "starting_structure": "a guess, made by putting other elements into another crystal's structure, and relaxing or resizing it with learned potentials"}, "ground_state": {"method": "r²SCAN", "program": "dft", "energy_above_hull_meV_per_atom": 0, "magnetic_order": "ferrimagnetic", "kind_of_order_is_decided_in_this_method": false}, "notes_on_the_results": {"notes": ["The plasma frequency is 2.28 eV in the ab plane and 1.23 along c, with a root mean square of 1.99.", "The resistivity times λ is 28.1 × 10⁻¹⁶ Ω m² in the ab plane and 79.5 along c, with a harmonic mean of 35.8.", "The mean plasma frequency is 1.88 eV for the majority spin and 0.68 eV for the minority spin, which add in squares. In these sums the two spins have 0.30 and 0.12 states per eV and atom, with root-mean-square velocities of 2.95 and 1.66 × 10⁵ m/s. With one relaxation time, the current's spin polarisation is 77%, in favour of the majority spin.", "The remaining notes are on the crystal's structure and ground state.", "The magnetic order is undecided, since the lowest states are too close to rank with confidence."]}, "run_times": {"this_property": ["r²SCAN single point with band energies (5 atoms, 1,024 k-points, bands at 87 k-points, spin-polarised): 43 s on 4 vCPUs (AMD EPYC).", "r²SCAN single point with band energies, 2 runs (5 atoms, 1,024 k-points, spin-polarised): 28 s (bands at 320 k-points) and 32 s (bands at 210 k-points) on 16 vCPUs (AMD EPYC).", "BoltzTraP2, band interpolation and Boltzmann transport, 2 runs (5 atoms, 9 bands): 4 s (87 irreducible k-points) and 5 s (210 irreducible k-points) on 4 vCPUs (AMD EPYC).", "Together these used 19 vCPU-minutes."]}}